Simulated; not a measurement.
{"property": "local vibrational modes of a defect", "host": "silicon", "formula": "Si", "defect": "Pt on a site of Si paired with an interstitial O", "symbol": "Pt_Si–O_i", "charge": "-1", "space_group_of_the_host": "Fd-3m", "series": ["Local modes of an interstitial O paired with another defect, in silicon", "Local modes of Pt_Si–O_i in silicon, by charge", "Local modes of Pt_Si–O_i(-1) across hosts"], "method": "Every value is calculated by DFT, and not measured, in the plane-wave PAW program VASP 6.6.1, and is in the meta-GGA r²SCAN unless it's under another method's name. The cell has 216 sites, on the lattice of r²SCAN in our DFT code, with one mean-value k-point, a cutoff of 500 eV and the PAW files O_GW_new, Pt_sv_GW and Si. Its charge has a uniform background, and its forces no correction for that. Each run began with a rough one in PBEsol, from neutral atoms, whose mismatch in charge can set off a BRMIX warning there. The form and spin that it starts from were the lowest at this charge in HSE06, in a search of many sites, shapes and spins in our DFT code, on an earlier build, in which this charge is stable for some Fermi levels. That leaves out states whose carrier spreads into the host's bands. Such a search misses a lower form in about 4% of cases. r²SCAN relaxed that start, and moved the light atom (O#1) by ±0.02 Å along three axes. The other force constants began as the perfect supercell's in r²SCAN, with guessed springs for new bonds. Those that a local mode needs were then calculated, by further moves along it, until at least 95% of it lay along calculated moves. That analysis is by our own code. To compare methods, r²SCAN, the screened hybrid HSE06 and the GGAs PBEsol and RPBE were each set to relax the defect in a cell of 64 sites with one k-point, and to move it there along the highest of those modes, up to three (only the highest of a degenerate set), allowing for a small change in their shape. All keep that one lattice. Each method's own would change its values. There is no dispersion term, spin–orbit coupling, temperature or zero-point expansion of the lattice.", "lab_check": "For modes of heavier atoms, r²SCAN passed a check against 45 measured lines in semiconductors, with none in an oxide. It found no mode for one. Its harmonic values of the rest were 2.0% off on average and 9% at worst, and its changes between defects in one host were 8% off, with the right sign in 269 of the 270 that were over 3%. HSE06 was about 2% off, and PBEsol and RPBE 3 to 4% too low. Over both H and heavier atoms, 45 isotope shifts were 4.6% off. Most of the measured lines were read in abstracts, reviews and tables, and no mode in a gap of the host's bands was among them.", "known_error": "In four defects in silicon, a 2×2×2 k-mesh changed the local modes in this cell by at most 1.3%. But it changed the two of H beside Pt by 6% and 25%, and H beside Ag didn't converge on it, so a defect with a deep level and a soft bond can be much further off. Harder PAW files at 950 eV changed 115 defects' modes by 0.5% on average and 7% at most. Moving every atom changed three defects' by at most 0.2%. A mode near a band's edge can count as local in one cell and not in another, and one can be missed if it's weakly localised, above all in a gap, or if it lies mostly on a displaced neighbour. Under 1,000 cm⁻¹ HSE06's values, which come from its forces, are now and then rough. ", "definitions": "A local mode here lies outside the perfect crystal's phonon bands (over 1% above their top, or in a gap and 2.5% clear of them), and has at least 30% of its kinetic energy on the light atoms and their neighbours. The defect's other atoms may have modes of their own, which are given apart, and only where they were calculated and lie over 2% above the bands. The point group is that of the atoms within about 3 Å of the defect, to 0.05 Å. Modes that it makes degenerate are given as one, at their mean, since the cell's shape and its k-points can split them, and can lower the point group too. Wavenumbers are harmonic unless they're called anharmonic, and are for each element's commonest isotope. Whether a mode shows in infrared absorption or Raman scattering isn't calculated. A light atom's force constants and own wavenumbers are with every other atom held, along its three principal axes, and aren't lines of a spectrum. Its quartiles are those of the wavenumbers among which its kinetic energy along that axis is shared once all atoms move. Inside the host's bands these are rough, since they rest mostly on the perfect crystal's force constants, and are no sharp lines. A small v is a vacancy.", "structure_in_r²SCAN": {"shape": "One Pt lies on a 4-fold site of Si, with 4 Si at 2.29 to 2.34 Å. One O lies between the sites, with 2 Si at 1.61 to 1.63 Å. Those two atoms are 3.00 Å apart. Of the host's other atoms, these have drawn apart: Si–Si from 2.36 to 3.24 Å.", "point_group": "Cs", "atoms_Å": {"O#1": "0.000 0.000 0.000", "Si#2": "0.960 0.961 0.872", "Si#3": "-0.927 -0.926 -0.962", "Pt#4": "-2.074 -2.070 0.652"}, "largest_force_left_eV/Å": 0.007}, "electrons_in_r²SCAN": {"net_spin_μB": 1, "moments_in_the_atoms'_spheres_μB": {"Pt#4": 0.07}, "least_gap_within_one_spin_at_the_k_point_eV": 0.38, "energies_of_other_net_spins_above_it_unrelaxed_with_64_sites_and_one_k_point_eV": {"3 μB": 0.83}}, "top_of_the_host's_phonon_bands_in_r²SCAN": "519 cm⁻¹, from the force constants of a perfect cell of 216 sites.", "local_modes": [{"r²SCAN_wavenumber_cm⁻¹": 1115, "degeneracy": 1, "lies": "115% above the host's phonon bands", "motion": "O#1 moves to and fro between Si#2 and Si#3, lengthening one distance as it shortens the other: an asymmetric stretch.", "shares_of_its_kinetic_energy": {"O#1": 0.81, "Si#2": 0.11, "Si#3": 0.08}, "moves_for_a_longest_of_1": {"O#1": "-0.58 -0.58 -0.57", "Si#2": "0.16 0.16 0.15", "Si#3": "0.14 0.14 0.15"}, "changes_of_bonds_with_those_moves": {"O#1–Si#2": 1.28, "O#1–Si#3": -1.24}, "direction_of_O#1's_move": "1° from a ⟨111⟩ direction", "isotopes_in_r²SCAN": [{"change": "¹⁸O in place of ¹⁶O at O#1", "wavenumber_cm⁻¹": 1064, "shift_cm⁻¹": -51.3}], "by_method_with_64_sites_and_one_k_point_cm⁻¹": {"r²SCAN": 1108, "HSE06": 1113, "PBEsol": 1068, "RPBE": 1059}, "methods'_range_as_%_of_their_mean": 5.0}, {"r²SCAN_wavenumber_cm⁻¹": 597, "degeneracy": 1, "lies": "15% above the host's phonon bands", "motion": "It's mostly a motion of other atoms, with under a tenth of its kinetic energy on O#1.", "shares_of_its_kinetic_energy": {"Si#2": 0.5, "Si#3": 0.47}, "moves_for_a_longest_of_1": {"O#1": "0.01 0.01 0.11", "Si#2": "0.59 0.59 0.55", "Si#3": "-0.55 -0.55 -0.58"}, "changes_of_bonds_with_those_moves": {"O#1–Si#2": 0.93, "O#1–Si#3": 1.04}, "by_method_with_64_sites_and_one_k_point_cm⁻¹": {"r²SCAN": 592, "HSE06": 597, "PBEsol": 567, "RPBE": 565}, "methods'_range_as_%_of_their_mean": 5.6}], "light_atoms_in_r²SCAN": [{"atom": "O#1", "neighbours_Å": {"Si#2": 1.614, "Si#3": 1.625}, "angle_between_them_°": 176, "principal_axes": [{"axis": "-0.58 -0.58 -0.57", "force_constant_eV/Å²": 59.6, "own_wavenumber_cm⁻¹": 1007, "quartiles_cm⁻¹": [1120, 1120, 1120]}, {"axis": "-0.41 -0.40 0.82", "force_constant_eV/Å²": 1.54, "own_wavenumber_cm⁻¹": 162, "quartiles_cm⁻¹": [100, 130, 190]}, {"axis": "-0.70 0.71 -0.01", "force_constant_eV/Å²": 1.1, "own_wavenumber_cm⁻¹": 137, "quartiles_cm⁻¹": [50, 50, 180]}]}], "bonds_by_method_with_64_sites_and_one_k_point_Å": {"mean from O#1 to Si#2 and Si#3": {"r²SCAN": 1.625, "HSE06": 1.623, "PBEsol": 1.637, "RPBE": 1.642}}, "host_crystal": {"primitive_cell_Å": ["0.0000 2.7221 -2.7221", "-2.7221 -2.7221 0.0000", "0.0000 2.7221 2.7221"], "supercell_matrices": {"216 sites": [[-3, -6, -3], [-3, 0, 3], [-3, 0, -3]], "64 sites": [[-2, -4, -2], [-2, 0, 2], [-2, 0, -2]]}}, "run_times": ["r²SCAN relaxation, force constants and local modes, in VASP, in the main cell (217 atoms): 8,821 s on 32 vCPUs (Intel Xeon).", "r²SCAN relaxation and displacements, in VASP, in the small cell (65 atoms): 808 s on 16 vCPUs (AMD EPYC).", "HSE06 relaxation and displacements, in VASP, in the small cell (65 atoms): 758 s on 32 vCPUs (AMD EPYC).", "PBEsol relaxation and displacements, in VASP, in the small cell (65 atoms): 305 s on 16 vCPUs (AMD EPYC).", "RPBE relaxation and displacements, in VASP, in the small cell (65 atoms): 316 s on 16 vCPUs (Intel Xeon).", "r²SCAN single point at another spin, in VASP, in the small cell (65 atoms): 160 s on 16 vCPUs (AMD EPYC)."]}